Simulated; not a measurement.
{"formula": "CaBi3Ru4O14", "space_group": "C2", "property": "magnetic ground state among collinear orders", "method": {"name": "r²SCAN", "program": "dft", "known_error": "On oxides and halides that come out as metals without a U in our tests, it told rightly whether a magnet has a net moment or is an antiferromagnet in 25 of 44, and gave moments to 32 of 38 that have no magnetic order. Its competing phases and elements may have used any of our builds. Put on one zero, their energies agreed within 0.13 meV per atom in nine of ten, but about one magnetic run in fifty ended in another state."}, "notes": ["The moments are spins alone, and a site's is that within a sphere whose radius is about 0.4 of its atom's shortest bond. That holds only a third to three quarters of a 4d or 5d ion's spin.", "A label such as Ru3 counts that element's sites, in the structure's order.", "The values with spin–orbit coupling rest on a further run, with no atom moved and the spins started along c. All the others leave it out.", "The polarisation is averaged over about 0.1 eV.", "Without a U, r²SCAN can turn an insulating oxide or halide with moments into a metal.", "The magnetic orders were compared without spin–orbit coupling, which is strong on Ru, and can change which is lowest.", "r²SCAN can give a metal moments that are too large, or that the real one lacks, and can choose the wrong order."], "caution": "Some of these results are doubtful; see the notes after them.", "structure": {"cell": {"a": 12.572, "b": 7.291, "c": 7.257, "beta": 125.1}, "sites": [["Ca", "2a", 0, 0, 0], ["Bi", "2b", 0, 0.9947, 0.5], ["Bi", "4c", 0.2415, 0.2641, 0.9897], ["Ru", "2a", 0, 0.5051, 0], ["Ru", "2b", 0, 0.5045, 0.5], ["Ru", "4c", 0.2496, 0.7546, 0.4991], ["O", "4c", 0.0773, 0.5009, 0.8264], ["O", "4c", 0.1234, 0.7057, 0.5739], ["O", "4c", 0.1238, 0.0066, 0.8774], ["O", "4c", 0.1255, 0.3056, 0.5788], ["O", "4c", 0.1281, 0.7007, 0.1776], ["O", "4c", 0.1288, 0.3086, 0.1762], ["O", "4c", 0.1715, 0.0045, 0.4258]], "relaxed_in": "r²SCAN", "starting_structure": "a guess, made by putting other elements into another crystal's structure, and relaxing or resizing it with learned potentials"}, "values": {"magnetic_order": "ferrimagnetic", "kind_of_order_is_decided_in_this_method": false, "net_moment_μB_per_formula_unit": 0.68, "magnetisation_T": 0.029, "site_moments_μB": {"Ru3": 1.13, "Ru2": -0.91, "Ru1": -1.0, "O7": 0.14, "O1": -0.11, "O5": 0.03}, "spin_polarisation_at_fermi_level_percent": 15, "with_spin_orbit": {"sizes_of_spin_moments_μB": {"Ru": {"from": 0.89, "to": 1.11}}, "net_spin_moment_μB_per_formula_unit": 0.64}, "without_it_on_the_same_k_points": {"sizes_of_spin_moments_μB": {"Ru": {"from": 0.94, "to": 1.14}}, "net_spin_moment_μB_per_formula_unit": 0.63}, "list_of_orders": [{"order": "the ground state's order (spins opposed in none of the Ru1–Ru2 pairs at 3.63 Å, all of the Ru1–Ru3 pairs at 3.63 Å, all of the Ru2–Ru3 pairs at 3.63 Å and all of the Ru1–Ru3 pairs at 3.65 Å)", "energy_meV_per_magnetic_atom": 0}, {"order": "spins opposed in all of the Ru1–Ru2 pairs at 3.63 Å, half of the Ru1–Ru3 pairs at 3.63 Å, half of the Ru2–Ru3 pairs at 3.63 Å and half of the Ru1–Ru3 pairs at 3.65 Å", "energy_meV_per_magnetic_atom": 11.0}, {"order": "spins opposed in all of the Ru1–Ru2 pairs at 3.63 Å, all of the Ru1–Ru3 pairs at 3.63 Å, half of the Ru2–Ru3 pairs at 3.63 Å and none of the Ru1–Ru3 pairs at 3.65 Å", "energy_meV_per_magnetic_atom": 14.8}]}, "ground_state": {"method": "r²SCAN", "program": "dft", "energy_above_hull_meV_per_atom": 0}, "notes_on_the_results": {"notes": ["By their coarse meshes of k-points, the list's energies can be several meV off.", "The crystal's relaxation began in space group P1 with 22 atoms in the primitive cell, and ended within 0.03 Å of the higher symmetry of space group C2.", "The magnetic order is undecided, since the lowest states are too close to rank with confidence. One of them has opposed spins and no net moment, and the values are for another. Spins are opposed in all of the Ru2–Ru3 pairs at 3.63 Å and in all of the Ru1–Ru3 pairs at 3.64 Å.", "No state is clearly lower than this one, of those found from 12 collinear starts. The list's distances and energies, per Ru, are from rougher runs with fewer k-points, on the structure relaxed from parallel spins. Some spins of a parallel start turned over by themselves, so there is no relaxed parallel state to compare with. The list leaves out further states, from +15.7 up."]}}